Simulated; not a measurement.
{"material": "amorphous Si₇₈Sc₂₂ oxynitride with 9% N", "family": "silicate, aluminate and oxynitride glasses", "design": {"Al": 0, "Mg": 0, "Sr": 0, "La": 0, "Y": 0, "Sc": 22, "Ta": 0, "Ti": 0, "nitrogen": 9}, "nominal_atomic_percent": {"Si": 27.77, "Sc": 7.83, "O": 58.6, "N": 5.8}, "method": "One small cell of this glass, which a learned potential quenched from the melt. r²SCAN in the DFT code relaxed the atoms without spin, in a cell whose volume the potential had set, and HSE06 was run on the result. A gap lies between a cell's highest filled and lowest empty levels at Γ, so tail and defect states count. The formation energy is from the elements' crystals and O₂ and N₂ molecules, with no correction. The quench is many orders of magnitude faster than any real melt's, and the glass has no hydrogen or pores, so a deposited film may be denser or lighter. This composition may crystallise, unmix or lose nitrogen when it is really melted.", "check_against_measurements": "None of these values has been checked against measurements.", "atoms_in_the_cell": {"N": 4, "O": 47, "Sc": 6, "Si": 22}, "shows_crystalline_order": false, "formation_energy_ev_per_atom": -2.891, "r2scan_gap_ev": 3.44, "hse06_gap_ev": 4.68, "relaxation": {"converged": true, "steps": 6, "energy_change_ev": -0.081, "largest_force_left_ev_per_angstrom": 0.049}, "structure_from_the_learned_potential": {"cubic_cell_side_angstrom": 10.316, "positions_angstrom": {"N": [[9.4, 6.3, 6.305], [1.688, 5.376, 5.583], [2.537, 0.479, 0.067], [4.158, 6.68, 5.874]], "O": [[5.172, 3.184, 2.417], [8.561, 5.042, 4.08], [6.845, 6.666, 5.272], [9.114, 1.271, 5.293], [0.908, 2.775, 4.961], [9.273, 9.1, 4.45], [5.27, 5.325, 3.758], [0.247, 7.142, 3.957], [9.353, 3.811, 1.25], [5.788, 2.99, 8.088], [7.522, 4.447, 6.655], [5.114, 1.787, 5.94], [4.962, 7.89, 3.621], [4.806, 8.785, 7.975], [1.037, 0.146, 4.409], [10.159, 5.029, 8.668], [0.962, 1.878, 8.673], [5.832, 0.868, 3.608], [6.001, 7.138, 9.783], [1.632, 4.051, 0.191], [7.448, 2.052, 2.034], [7.169, 4.73, 9.362], [0.37, 7.431, 8.506], [1.899, 9.834, 7.825], [8.216, 6.949, 8.687], [2.296, 8.411, 4.078], [4.611, 9.031, 0.239], [5.164, 1.091, 1.024], [3.374, 5.076, 1.911], [1.067, 8.096, 6.333], [6.957, 9.669, 9.309], [9.362, 1.392, 0.386], [3.531, 1.609, 7.999], [0.415, 9.105, 2.203], [4.29, 9.758, 5.157], [8.366, 2.557, 8.465], [2.771, 6.246, 7.968], [3.585, 9.939, 2.459], [10.18, 9.669, 9.288], [3.71, 3.978, 6.798], [1.028, 6.265, 1.126], [1.012, 4.49, 2.981], [10.011, 1.741, 2.826], [8.091, 6.317, 1.01], [3.205, 3.662, 4.084], [9.307, 9.649, 7.061], [6.989, 10.12, 5.719]], "Sc": [[8.486, 0.431, 8.9], [0.612, 10.298, 0.749], [10.15, 3.19, 9.581], [1.522, 5.936, 9.447], [3.374, 8.402, 6.776], [9.391, 5.702, 2.39]], "Si": [[3.168, 5.506, 6.553], [3.939, 0.007, 0.899], [0.553, 6.708, 5.504], [9.507, 6.364, 7.975], [1.686, 4.088, 4.46], [5.323, 6.661, 4.673], [7.239, 3.702, 8.095], [0.607, 8.892, 3.805], [8.631, 10.046, 5.567], [0.42, 8.992, 7.797], [1.797, 4.899, 1.582], [0.138, 1.477, 4.387], [5.648, 8.685, 9.349], [5.893, 1.774, 2.273], [8.979, 2.319, 1.712], [2.266, 0.926, 8.757], [3.747, 8.976, 3.733], [5.606, 0.488, 5.145], [4.269, 4.319, 3.048], [8.037, 5.559, 5.516], [4.503, 2.614, 7.203], [7.351, 6.272, 9.907]]}}, "structure_relaxed_by_dft": {"cubic_cell_side_angstrom": 10.316, "positions_angstrom": {"N": [[9.392, 6.328, 6.299], [1.683, 5.39, 5.577], [2.541, 0.466, 0.069], [4.156, 6.674, 5.888]], "O": [[5.158, 3.162, 2.444], [8.55, 5.046, 4.085], [6.833, 6.664, 5.274], [9.089, 1.283, 5.271], [0.871, 2.794, 4.961], [9.284, 9.109, 4.462], [5.273, 5.286, 3.798], [0.253, 7.15, 3.96], [9.345, 3.82, 1.225], [5.791, 2.973, 8.083], [7.534, 4.473, 6.686], [5.118, 1.788, 5.925], [4.948, 7.851, 3.599], [4.823, 8.77, 7.978], [1.029, 0.175, 4.386], [10.156, 5.044, 8.663], [0.983, 1.885, 8.669], [5.853, 0.851, 3.6], [5.991, 7.109, 9.797], [1.631, 4.095, 0.182], [7.449, 2.045, 2.004], [7.167, 4.693, 9.392], [0.325, 7.454, 8.498], [1.908, 9.824, 7.826], [8.174, 6.894, 8.67], [2.3, 8.428, 4.083], [4.622, 9.02, 0.228], [5.169, 1.077, 1.012], [3.374, 5.054, 1.93], [1.074, 8.101, 6.336], [6.96, 9.654, 9.298], [9.4, 1.417, 0.377], [3.541, 1.589, 7.999], [0.435, 9.114, 2.208], [4.319, 9.739, 5.14], [8.372, 2.553, 8.46], [2.757, 6.227, 7.981], [3.6, 9.927, 2.445], [10.185, 9.683, 9.287], [3.718, 3.973, 6.796], [1.053, 6.299, 1.14], [1.009, 4.507, 2.973], [10.003, 1.763, 2.814], [8.1, 6.313, 1.012], [3.182, 3.652, 4.095], [9.315, 9.688, 7.07], [7.0, 10.121, 5.73]], "Sc": [[8.481, 0.442, 8.917], [0.616, 10.306, 0.761], [10.175, 3.198, 9.57], [1.489, 5.961, 9.459], [3.408, 8.414, 6.774], [9.367, 5.698, 2.384]], "Si": [[3.162, 5.504, 6.568], [3.95, 10.308, 0.893], [0.553, 6.723, 5.509], [9.488, 6.372, 7.971], [1.664, 4.098, 4.457], [5.311, 6.646, 4.677], [7.237, 3.692, 8.107], [0.614, 8.905, 3.808], [8.638, 10.056, 5.565], [0.421, 9.01, 7.794], [1.801, 4.93, 1.585], [0.115, 1.494, 4.373], [5.663, 8.654, 9.357], [5.893, 1.764, 2.268], [8.976, 2.327, 1.694], [2.274, 0.92, 8.76], [3.759, 8.959, 3.715], [5.619, 0.477, 5.144], [4.262, 4.304, 3.071], [8.03, 5.57, 5.525], [4.504, 2.606, 7.193], [7.339, 6.235, 9.913]]}}, "run_times": ["a learned potential's quench at 7 K/ps in LAMMPS, 4 melts to a run, 4 runs (399 to 401 atoms): 4,049 to 4,135 s each on 4 vCPUs (AMD EPYC).", "a learned potential's quench of 6 small cells in LAMMPS (79 atoms): 189 s on 4 vCPUs (AMD EPYC).", "r²SCAN relaxation, 6 runs (79 to 81 atoms): 19 to 104 s each on 16 vCPUs (AMD EPYC, Intel Xeon).", "r²SCAN single point, 6 runs (79 to 81 atoms): 6 to 16 s each on 16 vCPUs (AMD EPYC, Intel Xeon).", "HSE06 single point, 6 runs (79 to 81 atoms): 16 to 50 s each on 16 vCPUs (AMD EPYC, Intel Xeon)."]}